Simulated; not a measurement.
{"reaction": "Rh(acac) + GeH4 → RhH(GeH3)(acac)", "what": "Oxidative addition in the gas: the metal inserts into the Ge–H bond of GeH4.", "abbreviations": {"acac": "acetylacetonate, C5H7O2"}, "about": "One reaction of two uncharged molecules in the gas. The first is a precursor for atomic layer or chemical vapour deposition, a fragment of one or the product of its earlier exchanges, and the other a co-reactant, etchant, by-product or radical that it may meet. Such reactions run where doses overlap, and are only analogues of those on a surface. The reaction was listed by rule, so the same pair may react faster in another way, and its molecules may never have been made. Each is taken as a monomer, though some, such as BH3 and many of Al's, dimerise. Formulas show which atoms are joined, and no multiple bonds.", "method": {"program": "PySCF 2.15.1, in Gaussian basis sets with density fitting. Elements beyond Kr have scalar-relativistic core potentials, and lighter ones no relativity.", "search": "The learned potential OrbMol-v2 searched each molecule's shapes, conformers and spins. It sought the path from random guesses with the bonds half made, and by drawing the free molecules together, and followed each saddle down on both sides. Isomers of one complex are taken to interconvert freely.", "structures": "The lowest few forms of each molecule and the lowest path's saddles were relaxed in ωB97X-D3(BJ), in def2-TZVP with def2-SVP on C and H. So were that path's intermediates, and the reactants' complex and the deepest one where the potential binds them by over 34 kJ/mol, in one whole spin. That functional also gave the harmonic vibrations (by finite differences), the dipoles, the Mayer bond orders and the Hirshfeld charges, whose free atoms are spherical, spin-restricted Hartree–Fock ones.", "energies": "Single points on those structures in def2-TZVPD, with no counterpoise correction. ωB97M-V is the main method, and each molecule has the spin that is lowest in it. Open shells are unrestricted, and so is a singlet saddle, pair's complex or molecule with a partly filled d shell, where ωB97X-D3(BJ) finds that lower. Those states were tested for stability only in that functional, from which the others start. The d⁰ molecules of Cr, Ru and Os were tested too, unless a doubt says otherwise, but are taken as open shells only where all four functionals prefer that by 8 kJ/mol or more, since exact exchange favours it. Other singlet molecules are restricted and untested. r²SCAN has no exact exchange, and usually puts barriers too low. Spin–orbit coupling is left out, but for the levels of free O, OH and halogen atoms, which are from separate first-order PBE0 runs in our DFT code.", "thermal_terms": "Ideal gases at 1 bar, of rigid rotors with unscaled harmonic vibrations, each in one conformer. The entropy of modes under about 100 cm⁻¹ is damped by Grimme's formula. All the methods share these terms.", "rates": "Transition-state theory from the free reactants over each saddle, with Eckart's tunnelling. That is in series with their meeting, as hard spheres 5 Å across, and with the products' parting, by detailed balance with such a meeting (or for a single product, with its falling apart at kT/h). They're forward rates, in the limit of high pressure, with any complex in a steady state. An error of 10 kJ/mol changes one eightfold at 300 °C. The shared entropies' error can be tenfold too, and isn't in the spread."}, "known_errors": ["Against measurements on small molecules, ωB97M-V missed three of our five marks. Its reaction enthalpies are off by 7 kJ/mol on average (8%) in 27 cases with no transition metal, which passed, and by 20 (24%) in 14 with one, which missed. Its 16 rates of abstraction are off threefold on average, which passed. Its 12 other rates are off twentyfold, and their changes between like cases by 106%, which missed. The worst are its only two of transition metals: Ti(NMe2)4 with NH3 is ten million times too slow, for no known reason, and Fe(CO)4 with H2, which changes spin, 20,000 times too fast. Its 20 activation energies are off by 7 kJ/mol (42%), which missed. In that order CCSD(T), which lacks that Ti case, is off by 6%, 16%, elevenfold, eightfold and 21%. Four more cases have no calculated rate. Nearly all the rates are of silanes and germanes, and none is of Mo, W, Ru, Rh or Ir, nor of an exchange between centres, a silylation, an addition to an oxo or a transfer of O.", "In 47 random cases with a rate, most of them small, a separate search from other random starts gave one over ten times higher in 1 (2%), by 300,000 times, and over ten times lower in 2.", "DFT refines only the potential's lowest saddle for a stage, unless that fails. "], "molecules": {"Rh(acac)": {"spin": "triplet", "other_spins_over_it_kJ_mol": {"singlet, as one determinant that mixes spins (⟨S²⟩ is 0.48 in ωB97M-V), so the pure spin's gap can be twice this": {"ωB97M-V": 2.5, "PW6B95-D3(BJ)": -4.1, "PBE0-D3(BJ)": 1.7, "r²SCAN-D4": -6.0}}, "charges_e": ["Rh +0.36"], "dipole_D": 0.15, "symmetry_number": 2}, "GeH4": {"spin": "singlet", "reacting_bonds": ["Ge–H 1.53 Å, order 0.96"], "charges_e": ["Ge +0.24"], "dipole_D": 0.0, "symmetry_number": 12}, "RhH(GeH3)(acac)": {"spin": "singlet", "reacting_bonds": ["Rh–Ge 2.36 Å, order 0.87", "Rh–H 1.58 Å, order 0.72"], "charges_e": ["Rh +0.28"], "dipole_D": 3.06, "symmetry_number": 1}}, "the_parted_bond_in_the_product": "Ge–H 1.98 Å, order 0.24", "reaction_enthalpy_at_298_K_kJ_mol": {"ωB97M-V": -136.4, "PW6B95-D3(BJ)": -147.6, "PBE0-D3(BJ)": -154.1, "r²SCAN-D4": -189.1, "range": "52.7 kJ/mol, 34% of their mean size", "signs": "agree"}, "of_which_zero_point_kJ_mol": 8.5, "reaction_entropy_at_298_K_J_mol_K": -151.7, "ωB97M-V_reaction_free_energy_at_1_bar_kJ_mol": {"100 °C": -79.1, "200 °C": -63.2, "300 °C": -47.4, "400 °C": -31.7}, "paths": [{"whole_spin": "singlet", "tries": 80, "path": "The lowest found. A lower one may exist.", "stages": [{"no_barrier": "On the potential the free reactants can fall together into the product with no barrier. ωB97X-D3(BJ) single points at 19 places on that approach, from +3 to -156 kJ/mol over those molecules in their lowest spins, show none over 4 kJ/mol, though one between two of them wouldn't show, and that functional and basis tend to bind more than ωB97M-V does."}]}, {"whole_spin": "triplet", "tries": 80, "path": "The lowest found. A lower one may exist.", "stages": [{"no_barrier": "On the potential the free reactants can fall together into the product with no barrier. ωB97X-D3(BJ) single points at 19 places on that approach, from +2 to -97 kJ/mol over those molecules in their lowest spins, show none over 4 kJ/mol, though one between two of them wouldn't show, and that functional and basis tend to bind more than ωB97M-V does."}]}], "rates": {"whole_spin": "singlet", "no_saddle": "The methods enter only by the reaction's free energy, so their agreement says nothing of the rate's error.", "°C": [100, 200, 300, 400], "log10_rate_constant_cm3_per_molecule_and_s": {"hard spheres": [-9.5, -9.5, -9.4, -9.4]}, "ωB97M-V_log10_chance_per_collision": [0.0, 0.0, 0.0, 0.0], "ωB97M-V_limited_at_300_°C_by": "the reactants' meeting, so this is only a ceiling, and the need to line up can make the real rate far lower"}, "doubts": ["A single product has to lose its energy in collisions, so at a reactor's low pressure the rate can be far lower, or the product may fall apart in another way.", "Some of these results are doubtful; see the notes after them."], "notes_on_the_results": {"doubts": ["Rh(acac) is lower as a singlet in PW6B95-D3(BJ) (4 kJ/mol) and r²SCAN-D4 (6 kJ/mol), but every method's values are for the triplet.", "In ωB97X-D3(BJ) RhH(GeH3)(acac) has a singlet form at least 17 kJ/mol lower, in which a new Ge–H bond has formed, so it may not last.", "The rate is the singlet path's, which the reactants in their lowest spins can reach only by a change of spin. That crossing wasn't calculated, and can make it far slower.", "In the product the parted bond is only 0.45 Å longer than it was, so some of it remains, as a bridge or as in a σ complex."]}, "run_times": ["search over shapes, conformers and spins, with the learned potential OrbMol-v2, 3 runs (5 to 20 atoms): 10 to 111 s each on 4 vCPUs (AMD EPYC, Intel Xeon).", "ωB97X-D3(BJ) relaxations and vibrations, and single points in four functionals, in PySCF, 2 runs (15 to 20 atoms): 2,084 to 5,952 s each on 8 vCPUs (AMD EPYC, Intel Xeon).", "ωB97X-D3(BJ) relaxations and vibrations, and single points in four functionals, in PySCF (5 atoms): 24 s on 4 vCPUs (AMD EPYC).", "search for a reaction's path, with the learned potential OrbMol-v2, 2 runs (20 atoms): 372 to 394 s each on 16 vCPUs (Intel Xeon).", "ωB97X-D3(BJ) single points along a path, in PySCF, 2 runs (20 atoms): 2,544 to 2,676 s each on 8 vCPUs (Intel Xeon)."]}